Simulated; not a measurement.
{"material": "P6₃mc AlN(10-10) on P-3m1 CaZn₂P₂(10-11)", "family": "junctions of semiconductors and insulators", "design": {"substrate": "CaZn2P2", "film": "AlN", "fit": 1}, "method": "One abrupt interface between two stoichiometric slabs in vacuum, at 0 K, with the film strained to the substrate. Indices are on the axes of each space group's standard setting. Each crystal was relaxed beforehand in r²SCAN+rVV10 in VASP. The learned potential PET-MAD ranked its faces and endings, and with D3 chose the arrangement, and but for magnetic metals and some other magnets set the film's thinning and inner displacements and each slab's far face, which DFT holds as they are. r²SCAN+rVV10 in our DFT code (PAW, 480 eV, dipole correction) relaxed up to 6 Å on each side of the interface, and the same atoms of each slab alone, for up to three pairs of endings. The values are those of the pair with the highest work of separation less the cost of its two cuts, which is the potential's less what the bare slabs gain in DFT. Band edges are those of the unstrained bulk crystals in HSE06, plus any spin–orbit shift from r²SCAN in VASP, lined up by the atoms' potentials in each slab's middle, and followed to the interface along any field there.", "check_against_measurements": {"summary": "The valence offsets were compared with published measurements on 103 pairs, whatever face was measured, and the conduction offsets on 40, many of them derived from measured gaps. They were 0.91 and 0.93 eV off (root mean square). Half of the valence offsets were within 0.38 eV, but 19 missed by over 1 eV, and the worst by 3.9 eV. Sorted afterwards, those with a face that is said to be made neutral by a partly filled plane, or with a warning of a field, did no better than predicting no change, and those with a gap of over 6 eV were about 1.2 eV off. The work and the dipole are unchecked. About a fifth of the library was added after this comparison: most of its magnets, ordered alloys and semimetals, every crystal of over 24 atoms, and those with Pr, Nd or a noble gas.", "properties": {"valence offset": {"bar": "missed, with a mean error in a change of 0.92 eV, against a bar of 0.35 and 1.76 for predicting no change", "least_change_taken_as_resolved": "0.95 eV"}, "conduction offset": {"bar": "missed, with a mean error in a change of 0.70 eV, against a bar of 0.35 and 1.42 for predicting no change", "least_change_taken_as_resolved": "0.95 eV"}}}, "warnings": ["Nothing tests how far the two crystals would react in time, or whether this interface could be grown. Other faces, endings or oxygen contents can give very different values."], "substrate": {"formula": "CaZn2P2", "space_group": "P-3m1", "lattice_lengths_A": [4.004, 4.004, 6.79], "face": "(10-11)", "cells_in_the_ending": 1, "outer_planes_before_relaxing": "Zn, CaP at 0.8 Å, P at 1.1 Å, Zn at 1.9 Å", "on_the_relaxed_bare_face": "each element's outermost atom lies at a depth of 0.0 Å for Zn, 0.1 Å for P and 0.4 Å for Ca", "hse06_gap_eV": 1.5, "r2scan_rvv10_gap_without_spin_orbit_coupling_eV": 1.08, "spin_orbit_coupling_included": true, "bare_ionisation_energy_eV": 4.21, "bare_electron_affinity_eV": 2.72}, "film": {"formula": "AlN", "space_group": "P6_3mc", "lattice_lengths_A": [3.102, 3.102, 4.972], "face": "(10-10)", "cells_in_the_ending": 1, "outer_planes_before_relaxing": "AlN, AlN at 0.9 Å, AlN at 2.7 Å", "on_the_relaxed_bare_face": "each element's outermost atom lies at a depth of 0.0 Å for N and 0.2 Å for Al", "note": "The lattice lengths are the unstrained crystal's, and the bare levels the strained film's.", "hse06_gap_eV": 5.64, "r2scan_rvv10_gap_without_spin_orbit_coupling_eV": 4.88, "spin_orbit_coupling_included": false, "bare_ionisation_energy_eV": 6.81, "bare_electron_affinity_eV": 1.17}, "fit": "4 cells of AlN(10-10) on 2 of CaZn₂P₂(10-11), with [2-423] along [2-1-1-3], in 61.1 Å² and 192 atoms; the film is strained by +1.6% and −2.6% in the plane and +0.3% along its normal", "values": {"valence_offset_eV": -2.28, "conduction_offset_eV": 1.87, "work_of_separation_J_per_m2": 1.17, "shortest_distance_across_A": 1.99, "interface_dipole_eV": 0.32, "alignment": "straddling (type I), with the lower conduction edge in CaZn₂P₂ and the higher valence edge in CaZn₂P₂"}, "standard_errors": {}, "definitions": {"valence_offset_eV": "The film's valence edge less the substrate's.", "conduction_offset_eV": "The film's conduction edge less the substrate's.", "work_of_separation_J_per_m2": "The energy to part the interface into two relaxed slabs, with the film still strained.", "shortest_distance_across_A": "The shortest distance between an atom of the substrate and one of the film.", "interface_dipole_eV": "How far joining raises the film's levels against the substrate's, from where a common vacuum level puts them."}, "search": ["the learned potential PET-MAD, with D3's dispersion, relaxed 32 placings, and has a work of separation of 1.29 J/m² for this one", "CaZn₂P₂ ends, before relaxing and in one cell of its face, in Zn, CaP at 0.8 Å, P at 1.1 Å, Zn at 1.9 Å", "AlN ends, before relaxing and in one cell of its face, in AlN, AlN at 0.9 Å, AlN at 2.7 Å"], "other_endings": [], "bonding": "shortest distance across 1.99 Å (N–Zn, the film's atom first); contacts within 1.17 times their covalent radii and 0.7 Å of both atoms' shortest: N–Zn 3.3 per nm² at 1.99–2.10 Å, N–Ca 1.6 per nm² at 2.46 Å, Al–P 3.3 per nm² at 2.57–2.58 Å, Al–Zn 3.3 per nm² at 2.59–2.79 Å, Al–Ca 1.6 per nm² at 3.18 Å", "structure": {"cell_A": [[2.002, 7.624, 0.0], [-8.007, 0.0, 0.0], [0.0, 0.0, 56.0]], "symbols": "Zn P Ca P Zn Zn P Ca P Zn Zn P Ca P Zn Zn P Ca P Zn Zn P Ca P Zn Zn P Ca P Zn Zn P Ca P Zn Zn P Ca P Zn Zn P Ca P Zn Zn P Ca P Zn Zn P Ca P Zn Zn P Ca P Zn Zn P Ca P Zn Zn P Ca P Zn Zn P Ca P Zn Zn P Ca P Zn Al N Al N Al N Al N Al N Al N Al N Al N Al N Al N Al N Al N Al N Al N Al N Al N Al N Al N Al N Al N Al N Al N Al N Al N Al N Al N Al N Al N Al N Al N Al N Al N Al N Al N Al N Al N Al N Al N Al N Al N Al N Al N Al N Al N Al N Al N Al N Al N Al N Al N Al N Al N Al N Al N Al N Al N", "substrate_atoms": 80, "positions_from_the_learned_potential_A": [[-2.0, 0.92, 7.18], [-4.0, 2.11, 7.34], [-2.01, 4.2, 7.62], [-4.01, 6.28, 7.76], [-2.0, 7.33, 8.63], [-4.0, 2.48, 9.75], [-2.0, 3.66, 10.47], [-4.01, 5.78, 10.69], [-4.01, 0.27, 10.95], [-2.0, 1.43, 11.61], [-2.0, 4.09, 12.85], [-4.0, 5.25, 13.56], [-2.0, 7.36, 13.77], [-2.0, 1.86, 13.99], [-4.0, 3.01, 14.7], [-4.0, 5.67, 15.94], [-2.0, 6.82, 16.65], [-2.0, 1.32, 16.86], [-4.0, 3.43, 17.08], [-2.0, 4.59, 17.79], [-2.0, 7.25, 19.02], [-2.0, 0.78, 19.73], [-4.0, 2.89, 19.95], [-2.0, 5.01, 20.17], [-4.0, 6.16, 20.88], [-2.0, 1.2, 22.11], [-4.0, 2.35, 22.82], [-2.0, 4.47, 23.04], [-4.0, 6.59, 23.26], [-4.0, 0.12, 23.96], [-3.98, 2.74, 25.22], [-2.01, 3.95, 25.9], [-4.0, 6.06, 26.04], [-3.95, 0.49, 26.33], [-2.08, 1.77, 27.15], [-2.09, 4.42, 28.32], [-4.08, 5.78, 28.78], [-1.81, 7.37, 29.56], [-2.04, 2.35, 29.53], [-4.47, 3.86, 29.95], [-6.01, 0.92, 7.18], [-0.0, 2.11, 7.34], [-6.01, 4.2, 7.62], [-0.0, 6.28, 7.76], [-6.01, 7.33, 8.63], [0.0, 2.48, 9.75], [-6.01, 3.66, 10.47], [-0.0, 5.78, 10.69], [-0.0, 0.27, 10.95], [-6.01, 1.43, 11.61], [-6.01, 4.09, 12.85], [0.0, 5.25, 13.56], [-6.01, 7.36, 13.77], [-6.01, 1.86, 13.99], [0.0, 3.01, 14.7], [-0.0, 5.67, 15.94], [-6.01, 6.82, 16.65], [-6.01, 1.32, 16.86], [-0.0, 3.43, 17.08], [-6.01, 4.59, 17.79], [-6.01, 7.25, 19.02], [-6.01, 0.78, 19.73], [0.0, 2.89, 19.95], [-6.01, 5.01, 20.17], [0.0, 6.16, 20.88], [-6.01, 1.2, 22.11], [0.0, 2.35, 22.82], [-6.01, 4.47, 23.04], [-0.0, 6.59, 23.26], [0.0, 0.12, 23.96], [-0.05, 2.75, 25.21], [-6.02, 3.85, 25.87], [-0.03, 6.02, 26.14], [-0.06, 0.56, 26.37], [-5.95, 1.57, 27.03], [-6.02, 4.6, 28.07], [0.08, 5.3, 29.26], [-0.13, 0.13, 29.22], [-5.71, 1.89, 29.36], [0.33, 2.99, 30.06], [-2.93, 0.17, 48.62], [-4.02, 1.54, 48.82], [-5.6, 1.01, 48.05], [-6.77, 2.49, 47.98], [-2.12, 6.76, 46.13], [-5.28, 0.6, 46.17], [-6.86, 0.07, 45.29], [-0.02, 1.55, 45.29], [-2.86, 0.08, 43.48], [-4.03, 1.56, 43.48], [-5.62, 1.03, 42.59], [-6.78, 2.51, 42.59], [-2.11, 6.75, 40.79], [-5.28, 0.6, 40.78], [-6.87, 0.08, 39.89], [-0.03, 1.56, 39.9], [-2.86, 0.08, 38.09], [-4.03, 1.56, 38.09], [-5.62, 1.03, 37.2], [-6.78, 2.51, 37.2], [-2.12, 6.75, 35.4], [-5.27, 0.61, 35.39], [-6.84, 0.09, 34.54], [-0.02, 1.54, 34.54], [-2.87, 0.05, 32.7], [-4.05, 1.53, 32.66], [-5.71, 1.18, 31.84], [-6.88, 2.59, 31.94], [-3.43, 5.89, 48.62], [-4.52, 7.26, 48.82], [-6.1, 6.73, 48.05], [-1.27, 0.58, 47.98], [-4.62, 4.85, 46.13], [-5.78, 6.32, 46.17], [0.65, 5.79, 45.29], [-0.52, 7.27, 45.29], [-3.36, 5.8, 43.48], [-4.53, 7.28, 43.48], [-6.12, 6.75, 42.59], [-1.28, 0.6, 42.59], [-4.61, 4.85, 40.79], [-5.78, 6.32, 40.78], [0.64, 5.8, 39.89], [-0.53, 7.27, 39.9], [-3.36, 5.8, 38.09], [-4.53, 7.28, 38.09], [-6.12, 6.75, 37.2], [-1.28, 0.6, 37.2], [-4.6, 4.84, 35.4], [-5.78, 6.32, 35.38], [0.61, 5.79, 34.57], [-0.54, 7.27, 34.52], [-3.32, 5.77, 32.6], [-4.48, 7.28, 32.65], [-6.18, 6.82, 32.21], [-1.25, 0.57, 31.9], [-0.43, 2.08, 48.62], [-1.52, 3.45, 48.82], [-3.1, 2.92, 48.05], [-4.27, 4.4, 47.98], [-1.62, 1.04, 46.13], [-2.78, 2.51, 46.17], [-4.36, 1.98, 45.29], [-5.53, 3.46, 45.29], [-0.36, 1.99, 43.48], [-1.53, 3.46, 43.48], [-3.11, 2.94, 42.59], [-4.28, 4.42, 42.59], [-1.61, 1.03, 40.79], [-2.78, 2.51, 40.78], [-4.36, 1.99, 39.89], [-5.53, 3.46, 39.9], [-0.36, 1.99, 38.09], [-1.53, 3.46, 38.09], [-3.11, 2.94, 37.2], [-4.28, 4.42, 37.2], [-1.62, 1.03, 35.41], [-2.78, 2.51, 35.38], [-4.36, 1.99, 34.51], [-5.53, 3.46, 34.53], [-0.4, 1.99, 32.76], [-1.5, 3.51, 32.7], [-3.03, 2.88, 31.87], [-4.25, 4.3, 31.87], [-5.93, 3.98, 48.62], [0.98, 5.36, 48.82], [-0.59, 4.83, 48.05], [-1.77, 6.3, 47.98], [-7.12, 2.95, 46.13], [-0.28, 4.42, 46.17], [-1.85, 3.88, 45.29], [-3.03, 5.36, 45.29], [-5.87, 3.89, 43.48], [0.97, 5.37, 43.48], [-0.61, 4.84, 42.59], [-1.78, 6.32, 42.59], [-7.12, 2.94, 40.79], [-0.28, 4.42, 40.78], [-1.86, 3.89, 39.89], [-3.03, 5.37, 39.9], [-5.87, 3.89, 38.09], [0.97, 5.37, 38.09], [-0.61, 4.84, 37.2], [-1.78, 6.32, 37.2], [-7.11, 2.93, 35.41], [-0.29, 4.4, 35.41], [-1.88, 3.92, 34.52], [-3.05, 5.39, 34.47], [-5.85, 3.89, 32.74], [0.97, 5.34, 32.76], [-0.61, 4.94, 31.83], [-1.77, 6.35, 31.77]], "relaxed_positions_A": [[-2.0, 0.92, 7.18], [-4.0, 2.11, 7.34], [-2.01, 4.2, 7.62], [-4.01, 6.28, 7.76], [-2.0, 7.33, 8.63], [-4.0, 2.48, 9.75], [-2.0, 3.66, 10.47], [-4.01, 5.78, 10.69], [-4.01, 0.27, 10.95], [-2.0, 1.43, 11.61], [-2.0, 4.09, 12.85], [-4.0, 5.25, 13.56], [-2.0, 7.36, 13.77], [-2.0, 1.86, 13.99], [-4.0, 3.01, 14.7], [-4.0, 5.67, 15.94], [-2.0, 6.82, 16.65], [-2.0, 1.32, 16.86], [-4.0, 3.43, 17.08], [-2.0, 4.59, 17.79], [-2.0, 7.25, 19.02], [-2.0, 0.78, 19.73], [-4.0, 2.89, 19.95], [-2.0, 5.01, 20.17], [-4.0, 6.16, 20.88], [-2.0, 1.2, 22.11], [-4.0, 2.35, 22.82], [-2.0, 4.47, 23.04], [-4.0, 6.59, 23.26], [-4.0, 0.12, 23.96], [-3.98, 2.75, 25.21], [-2.02, 3.96, 25.92], [-4.0, 6.07, 26.06], [-3.94, 0.49, 26.34], [-2.08, 1.78, 27.13], [-2.1, 4.41, 28.33], [-4.09, 5.79, 28.83], [-1.81, 7.38, 29.57], [-2.03, 2.34, 29.58], [-4.48, 3.85, 29.98], [-6.01, 0.92, 7.18], [-0.0, 2.11, 7.34], [-6.01, 4.2, 7.62], [-0.0, 6.28, 7.76], [-6.01, 7.33, 8.63], [0.0, 2.48, 9.75], [-6.01, 3.66, 10.47], [-0.0, 5.78, 10.69], [-0.0, 0.27, 10.95], [-6.01, 1.43, 11.61], [-6.01, 4.09, 12.85], [0.0, 5.25, 13.56], [-6.01, 7.36, 13.77], [-6.01, 1.86, 13.99], [0.0, 3.01, 14.7], [0.0, 5.67, 15.94], [-6.01, 6.82, 16.65], [-6.01, 1.32, 16.86], [0.0, 3.43, 17.08], [-6.01, 4.59, 17.79], [-6.01, 7.25, 19.02], [-6.01, 0.78, 19.73], [0.0, 2.89, 19.95], [-6.01, 5.01, 20.17], [0.0, 6.16, 20.88], [-6.01, 1.2, 22.11], [0.0, 2.35, 22.82], [-6.01, 4.47, 23.04], [0.0, 6.59, 23.26], [0.0, 0.12, 23.96], [-0.05, 2.77, 25.21], [-6.02, 3.85, 25.9], [-0.02, 6.03, 26.12], [-0.05, 0.58, 26.37], [-5.93, 1.56, 27.03], [-6.02, 4.58, 28.1], [0.07, 5.29, 29.28], [-0.13, 0.16, 29.16], [-5.71, 1.87, 29.39], [0.33, 2.97, 30.09], [-2.94, 0.18, 48.67], [-4.03, 1.55, 48.87], [-5.6, 1.02, 48.09], [-6.78, 2.5, 48.03], [-2.12, 6.77, 46.18], [-5.29, 0.61, 46.21], [-6.86, 0.08, 45.33], [-0.03, 1.56, 45.33], [-2.87, 0.09, 43.53], [-4.04, 1.56, 43.52], [-5.62, 1.04, 42.63], [-6.79, 2.52, 42.64], [-2.12, 6.76, 40.83], [-5.29, 0.61, 40.83], [-6.87, 0.09, 39.94], [-0.03, 1.56, 39.94], [-2.87, 0.09, 38.14], [-4.04, 1.56, 38.14], [-5.62, 1.04, 37.25], [-6.79, 2.52, 37.25], [-2.12, 6.75, 35.43], [-5.28, 0.61, 35.44], [-6.84, 0.09, 34.56], [-0.03, 1.55, 34.59], [-2.87, 0.05, 32.72], [-4.04, 1.53, 32.71], [-5.7, 1.17, 31.86], [-6.87, 2.58, 31.99], [-3.44, 5.9, 48.67], [-4.53, 7.27, 48.87], [-6.11, 6.74, 48.09], [-1.27, 0.59, 48.03], [-4.63, 4.86, 46.18], [-5.79, 6.33, 46.21], [0.64, 5.8, 45.33], [-0.53, 7.28, 45.33], [-3.37, 5.8, 43.53], [-4.54, 7.28, 43.52], [-6.12, 6.76, 42.63], [-1.28, 0.61, 42.64], [-4.62, 4.85, 40.83], [-5.79, 6.33, 40.83], [0.64, 5.8, 39.94], [-0.53, 7.28, 39.94], [-3.37, 5.8, 38.14], [-4.54, 7.28, 38.14], [-6.12, 6.76, 37.25], [-1.28, 0.61, 37.25], [-4.61, 4.85, 35.44], [-5.78, 6.33, 35.43], [0.61, 5.8, 34.6], [-0.54, 7.28, 34.57], [-3.33, 5.77, 32.63], [-4.49, 7.28, 32.7], [-6.17, 6.81, 32.19], [-1.25, 0.57, 31.96], [-0.44, 2.08, 48.67], [-1.52, 3.46, 48.87], [-3.1, 2.93, 48.09], [-4.27, 4.4, 48.03], [-1.62, 1.05, 46.18], [-2.79, 2.52, 46.21], [-4.36, 1.98, 45.33], [-5.53, 3.46, 45.33], [-0.37, 1.99, 43.53], [-1.54, 3.47, 43.52], [-3.12, 2.95, 42.63], [-4.29, 4.42, 42.64], [-1.62, 1.04, 40.83], [-2.79, 2.52, 40.83], [-4.37, 1.99, 39.94], [-5.54, 3.47, 39.94], [-0.37, 1.99, 38.14], [-1.54, 3.47, 38.14], [-3.12, 2.95, 37.25], [-4.29, 4.42, 37.25], [-1.62, 1.03, 35.45], [-2.78, 2.52, 35.43], [-4.36, 1.99, 34.54], [-5.53, 3.46, 34.58], [-0.4, 2.0, 32.79], [-1.5, 3.51, 32.74], [-3.03, 2.88, 31.9], [-4.25, 4.3, 31.91], [-5.94, 3.99, 48.67], [0.98, 5.36, 48.87], [-0.6, 4.83, 48.09], [-1.77, 6.31, 48.03], [-7.13, 2.95, 46.18], [-0.28, 4.42, 46.21], [-1.86, 3.89, 45.33], [-3.03, 5.37, 45.33], [-5.87, 3.9, 43.53], [0.97, 5.38, 43.52], [-0.62, 4.85, 42.63], [-1.78, 6.33, 42.64], [-7.12, 2.95, 40.83], [-0.28, 4.42, 40.83], [-1.87, 3.9, 39.94], [-3.04, 5.38, 39.94], [-5.87, 3.9, 38.14], [0.97, 5.38, 38.14], [-0.62, 4.85, 37.25], [-1.78, 6.33, 37.25], [-7.12, 2.94, 35.45], [-0.29, 4.41, 35.45], [-1.88, 3.93, 34.54], [-3.05, 5.39, 34.52], [-5.86, 3.89, 32.77], [0.98, 5.35, 32.79], [-0.61, 4.94, 31.84], [-1.78, 6.35, 31.81]], "largest_force_eV_per_A": 0.047}, "run_times": ["structure search with the learned potential PET-MAD and D3 (192 atoms): 563 s on 16 vCPUs (AMD EPYC).", "r²SCAN+rVV10 potentials and edges of a bulk crystal in our DFT code, 2 runs (4 to 5 atoms): 4 to 6 s each on 16 vCPUs (AMD EPYC).", "HSE06 band edges of a bulk crystal in our DFT code, 2 runs (4 to 5 atoms): 8 s each on 16 vCPUs (AMD EPYC, Intel Xeon).", "r²SCAN+rVV10 relaxation of a slab in our DFT code, 3 runs (80 to 192 atoms): 48 to 412 s each on 16 vCPUs (AMD EPYC).", "r²SCAN+rVV10 single point of a slab in our DFT code, 3 runs (80 to 192 atoms): 38 to 306 s each on 16 vCPUs (AMD EPYC, Intel Xeon)."]}